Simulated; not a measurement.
{"series": "A film of polar (Pca2₁) Hf₀.₅Zr₀.₅O₂ (001), 8 cation planes thick, at the polar bulk's lattice, between two like electrodes, polarised upwards, with one added H atom between cation planes 2 and 3", "what_changes": "both electrodes", "about": "These values are gathered from the members' own records, and the series may have further members that aren't given here. A pair of members is compared in the methods that have both. The methods disagree on it if two put it in opposite orders, each by more than any stated margin, and it's otherwise too close to tell if one is within that margin. Signs are counted likewise. A percentage is null where the mean size is within the margin. Agreement between methods doesn't show that they're right.", "quantities": [{"quantity": "the energy to make the defect, in eV, against half of H₂", "methods_and_checks": ["Each is a shorted, periodic stack at 0 K, relaxed in r²SCAN+rVV10 in VASP from one domain, with interfaces that the learned potential PET-MAD proposed. The other methods are single points on that structure. The electrodes are strained onto the film, by amounts and in cells that can differ between members. An alloy is one ordered arrangement. A stack with an electrode of pure Fe, Co or Ni has collinear spin, and any other has no spin, even if it's magnetic. A defect can trade electrons with the electrodes, and a charged one is then a sheet of charge, which can cost more than a dilute one would. These energies have no measured values to be checked against. Faces of nearly the same energy can have very different barriers, and the search can miss a lower one. Between HfO₂, Hf₀.₅Zr₀.₅O₂ and ZrO₂ on one electrode, beyond the usual shift between those films, 30% of the barriers differed by over 0.25 eV (14% of their mean), and the worst by 2.5 eV, which can reverse the change on switching. So such a difference may come from the face that was found, and not from the film or electrode."], "members": [{"member": "Mo(110)", "note": "There is one in 79 Å², and the atom is 2.9 Å above the bottom cation plane. Its cell has 79 Å², with an electrode strained by up to 3%.", "r²SCAN+rVV10": 1.22, "PBEsol": 0.99, "LDA": 0.81, "RPBE": 1.43}, {"member": "Ti-ended TiN(111)", "note": "There is one in 79 Å², and the atom is 3.6 Å above the bottom cation plane. Its cell has 79 Å², with an electrode strained by up to 1%. It has doubts on large moves of the atoms near its defect.", "r²SCAN+rVV10": 0.82, "PBEsol": 0.67, "LDA": 0.47, "RPBE": 0.93}, {"member": "W(110)", "note": "There is one in 79 Å², and the atom is 2.8 Å above the bottom cation plane. Its cell has 79 Å², with an electrode strained by up to 2%.", "r²SCAN+rVV10": 1.12, "PBEsol": 0.93, "LDA": 0.76, "RPBE": 1.38}], "agreement": {"margin": 0.05, "all methods": {"on_each_member's_sign": {"agree": 3, "disagree": 0}, "on_each_pair's_order": {"agree": 2, "disagree": 0, "too_close_to_tell": 1}}, "PBEsol against r²SCAN+rVV10": {"on_each_member's_sign": {"agree": 3, "disagree": 0}, "on_each_pair's_order": {"agree": 3, "disagree": 0}, "mean_difference": -0.19, "mean_absolute_difference_as_percent_of_the_mean_size": 18.0, "mean_absolute_difference_in_changes_between_members_as_percent_of_their_mean_size": 20.0}, "LDA against r²SCAN+rVV10": {"on_each_member's_sign": {"agree": 3, "disagree": 0}, "on_each_pair's_order": {"agree": 2, "disagree": 0, "too_close_to_tell": 1}, "mean_difference": -0.373, "mean_absolute_difference_as_percent_of_the_mean_size": 35.4, "mean_absolute_difference_in_changes_between_members_as_percent_of_their_mean_size": 15.0}, "RPBE against r²SCAN+rVV10": {"on_each_member's_sign": {"agree": 3, "disagree": 0}, "on_each_pair's_order": {"agree": 2, "disagree": 0, "too_close_to_tell": 1}, "mean_difference": 0.193, "mean_absolute_difference_as_percent_of_the_mean_size": 18.4, "mean_absolute_difference_in_changes_between_members_as_percent_of_their_mean_size": 37.5}}}]}